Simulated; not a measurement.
{"formula": "La3ScS6", "space_group": "Pnnm", "property": "orbital make-up of the electronic states", "method": {"name": "r²SCAN, with Löwdin's projections of the states", "program": "our DFT code", "known_error": "In our tests on 61 crystals, our DFT code and VASP agreed within 0.05 eV on a centre and 1 point on a share nine times in ten, but another choice of orbitals often changes a share by 10 to 60% of itself, and typically moves a centre by 0.1 eV, or by 0.3 for an early metal's d and 0.7 for a metal's p."}, "notes": ["Our DFT code projects the states on free atoms' orbitals, made orthogonal by Löwdin's method, and our own script averages over energy, so counts and shares are approximate.", "A shell's centre is the mean energy of the middle 80% of its filled states, over all its element's atoms, and its marks are the means around their 10% and 90% points. Its count includes its share of the bonds, so a formally empty shell has one too.", "The shares of the highest filled and the lowest empty state are means over any states that are degenerate with them. Those within 0.3 eV can differ, since a flatter band nearby can outweigh that state.", "The rest of the states lies in shells that aren't named, such as most elements' outer s, or in no orbital, as between the atoms. Most metals' empty p shells aren't projected on, so their neighbours' counts and shares take in part of that weight.", "The d shells of La and Sc are wide enough to take in part of the neighbours' states, so their weight in the filled states can be too high.", "The f shell of La is empty in the free atom, so its count is mixed in from other states, and its weight in the filled states depends much on the projection.", "r²SCAN puts the empty f levels of La too low, so their share of the lowest empty states can be too high."], "caution": "The crystal's structure or ground state is in some doubt; see the notes after the results.", "values": {"filled_shells": {"La 5d": {"electrons_per_atom": 1.8, "centre_eV": null, "lower_mark_eV": null, "upper_mark_eV": -1.4}, "La 4f": {"electrons_per_atom": 0.2, "centre_eV": -1.73, "lower_mark_eV": -4.8, "upper_mark_eV": -0.7}, "Sc 3d": {"electrons_per_atom": 1.6, "centre_eV": null, "lower_mark_eV": null, "upper_mark_eV": -1.3}, "S 3p": {"electrons_per_atom": 4.7, "centre_eV": -2.18, "lower_mark_eV": -3.6, "upper_mark_eV": -0.9}}, "shares_within_0.3_eV_of_the_valence_band_top_percent": {"S 3p": 90, "La 4f": 3, "La 5d": 3, "Sc 3d": 1, "the rest": 3}, "shares_within_0.3_eV_of_the_conduction_band_bottom_percent": {"La 5d": 65, "Sc 3d": 18, "S 3p": 6, "La 4f": 5, "the rest": 5}, "shares_of_the_highest_filled_state_percent": {"S 3p": 93, "La 4f": 3, "La 5d": 2, "the rest": 2}, "shares_of_the_lowest_empty_state_percent": {"La 5d": 70, "Sc 3d": 18, "S 3p": 4, "La 4f": 3, "the rest": 6}}, "structure": {"cell": {"a": 14.071, "b": 16.805, "c": 4.009}, "sites": [["La", "4g", 0.2466, 0.1012, 0], ["La", "4g", 0.3177, 0.8511, 0], ["La", "4g", 0.453, 0.2834, 0], ["Sc", "2a", 0, 0, 0], ["Sc", "2c", 0, 0.5, 0], ["S", "4g", 0.1046, 0.2468, 0], ["S", "4g", 0.1221, 0.894, 0], ["S", "4g", 0.1818, 0.4794, 0], ["S", "4g", 0.1851, 0.7111, 0], ["S", "4g", 0.4118, 0.5741, 0], ["S", "4g", 0.4791, 0.1008, 0]], "relaxed_in": "r²SCAN", "starting_structure": "a guess, made by putting other elements into another crystal's structure, and relaxing or resizing it with learned potentials"}, "ground_state": {"method": "r²SCAN", "program": "our DFT code", "energy_above_hull_meV_per_atom": 2, "magnetic_order": "none"}, "notes_on_the_results": {"notes": ["Part of La 5d lies far down, among the s bands, which pull its lower mark down to −11.8 eV, and can pull its centre too, which comes out at −3.63 eV, so neither is given as a value.", "Part of Sc 3d lies far down, among the s bands, which pull its lower mark down to −8.9 eV, and can pull its centre too, which comes out at −2.69 eV, so neither is given as a value.", "Energies are from the valence-band top, and states are counted down to −12 eV, or −17 for La 5d, Sc 3d and S 3p. A shell may have gaps between its marks, so its centre is a mean and needn't be a level. Weight in a distant band can pull a mark far out, and the centre too.", "The remaining notes are on the crystal's structure and ground state.", "Learned potentials relaxed some other structures of this formula and put them higher, and DFT didn't calculate them, so one may still be lower.", "At its size, the gap in r²SCAN is typically 20 to 40% too narrow, by our tests, and can be under half the real one."]}, "run_times": {"this_property": ["Our DFT code, r²SCAN single point with density of states (40 atoms, 63 k-points, 224-point k-mesh for the density of states): 2.9 min on 16 vCPUs (AMD EPYC)."]}}